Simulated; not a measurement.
{"property": "segregation of a dopant, solute or vacancy to a planar fault", "host": "SiC", "host_structure": "zinc-blende", "fault": "coherent twin boundary on (1 1 1)", "guest": "interstitial He, neutral", "series": ["Interstitials at the coherent twin boundary on (1 1 1) in zinc-blende SiC"], "definition": "A segregation energy is that of the cell with the guest at a site, less that with it at the reference, 7.9 Å from the fault's middle. A negative one means that the fault binds the guest. The twin is a rotated one, which keeps the crystal's polarity. The record is for this charge alone, which needn't be the stable one.", "method": "r²SCAN, with plane waves and PAW, in a fixed periodic cell of 336 sites, in which the faults lie 18 Å apart and the guest 10.7 Å from its images. The learned potential PET-MAD, which knows no charge, relaxed 36 starts, in the empty spheres and bonds near the fault and far from it. r²SCAN relaxed every atom from 8 starts, among them the potential's lowest forms, shaken and without symmetry. The plane waves faded out smoothly about a cutoff of 390 eV, with Gaussian smearing of 0.01 eV, and energies are taken to zero width. The k-mesh was 2×2×1, shifted off Γ. The DFT code's search for lower electronic states ran on each final structure, and included magnetic ones. HSE06 and PBEsol repeated the main sites as single points on r²SCAN's structures, at 390 and 390 eV. The structures were scaled by 1.000 for PBEsol, which brings the pure host to that functional's own volume. There is no spin–orbit coupling, and no vibration or temperature. Neighbours are listed out to 2.30 Å, or to 1.22 times the nearest one's distance if that is more.", "known_errors": "No segregation energy has been checked against a measurement. Wider or longer cells moved ten guests' energies by 0.003 eV (3%) on average, and at most by 0.019. A search with about three times the starts, and harder shakes, changed one of 32 cases drawn at random by over 0.01 eV: an interstitial H, by 0.08. None of those guests had a lone pair.", "segregation_energy_on_the_lowest_site_found_in_the_fault's_own_layers_eV": {"r2SCAN": -0.569, "HSE06": -0.557, "PBEsol": -0.533}, "agreement": "The methods agree on the sign. They span 0.036, or 7% of their mean size.", "sites": [{"height_ang": -0.11, "segregation_energy_eV": {"r2SCAN": -0.569, "HSE06": -0.557, "PBEsol": -0.533}, "r2SCAN": {"neighbours_ang": "3 Si at 2.012, 3 C at 2.098, 3 C at 2.313", "bader_charge_e": -0.1, "gap_on_a_mesh_that_misses_the_band_edges_eV": 2.3}}, {"height_ang": -2.84, "segregation_energy_eV": {"r2SCAN": 0.008}, "r2SCAN": {"neighbours_ang": "3 Si at 1.944, 1 Si at 1.950, 6 C at 2.196", "bader_charge_e": -0.12, "gap_on_a_mesh_that_misses_the_band_edges_eV": 2.3}}, {"height_ang": 7.23, "segregation_energy_eV": {"r2SCAN": 0.001}, "r2SCAN": {"neighbours_ang": "4 Si at 1.945, 6 C at 2.196", "bader_charge_e": -0.12, "gap_on_a_mesh_that_misses_the_band_edges_eV": 2.3}}, {"height_ang": -7.24, "segregation_energy_eV": {"r2SCAN": 0.523}, "r2SCAN": {"neighbours_ang": "4 C at 1.937, 6 Si at 2.211", "bader_charge_e": -0.11, "gap_on_a_mesh_that_misses_the_band_edges_eV": 2.3}}, {"height_ang": 7.86, "segregation_energy_eV": {"r2SCAN": 0.523}, "r2SCAN": {"neighbours_ang": "4 C at 1.937, 6 Si at 2.211", "bader_charge_e": -0.11, "gap_on_a_mesh_that_misses_the_band_edges_eV": 2.3}}, {"height_ang": -7.87, "role": "the reference", "stands_at_eV": 0.0, "r2SCAN": {"neighbours_ang": "4 Si at 1.945, 6 C at 2.196", "bader_charge_e": -0.12, "gap_on_a_mesh_that_misses_the_band_edges_eV": 2.3}}], "relaxation_volume_at_the_reference_from_the_cell's_pressure_r2SCAN_ang3": 3.9, "clean_fault_r2SCAN": {"energy_mJ_per_m2": -2.4, "expansion_along_the_normal_ang": 0.007, "volume_for_each_site_ang3": 10.34}, "perfect_crystal_r2SCAN": {"space_group": "F-43m (216)", "unstrained_cell_to_which_the_indices_refer": {"a_ang": 4.356, "b_ang": 4.356, "c_ang": 4.356, "alpha": 90.0, "beta": 90.0, "gamma": 90.0}, "bulk_modulus_at_fixed_shape_and_sites_GPa": 227, "unstrained_gap_eV": 1.72}, "structures_r2SCAN": {"about": "The atoms are those nearest the guest, in Å from it, with z along the fault's normal.", "cell_ang": [[9.241, -5.336, 0.0], [0.0, 10.671, 0.0], [0.0, 0.0, 35.227]], "at_a_height_of_-0.11_ang": ["He 0.000 0.000 0.000", "Si -1.579 0.911 -0.851", "Si 0.000 -1.823 -0.851", "Si 1.579 0.911 -0.851", "C -1.566 0.904 1.065", "C 0.000 -1.808 1.065", "C 1.566 0.904 1.065", "C -1.546 -0.893 -1.471", "C 1.546 -0.893 -1.471", "C 0.000 1.785 -1.471", "Si -1.551 -0.896 1.690", "Si 0.000 1.791 1.691", "Si 1.551 -0.896 1.690"], "at_the_reference": ["He 0.000 0.000 0.000", "Si 0.000 0.000 1.944", "Si -1.587 -0.916 -0.651", "Si 0.000 1.833 -0.651", "Si 1.587 -0.916 -0.651", "C -1.553 -0.897 1.268", "C 0.000 1.793 1.268", "C 1.553 -0.897 1.268", "C -1.552 0.896 -1.271", "C 0.000 -1.792 -1.271", "C 1.552 0.896 -1.271"]}, "run_times": ["r²SCAN relaxation of the perfect crystal, in the DFT code (2 atoms): 8 s on 8 vCPUs (AMD EPYC).", "r²SCAN relaxation of a fault, with single points of it and of the perfect crystal, in the DFT code (28 atoms): 40 s on 16 vCPUs (AMD EPYC).", "a search of a guest's sites and forms on the learned potential PET-MAD (336 atoms): 424 s on 16 vCPUs (AMD EPYC).", "r²SCAN runs of the wide cell without a guest, in the DFT code, 2 runs (336 atoms): 22 to 84 s each on 16 vCPUs (AMD EPYC).", "r²SCAN relaxation and single point of a guest at one site, in the DFT code, 8 runs (337 atoms): 271 to 644 s each on 16 vCPUs (AMD EPYC, Intel Xeon).", "HSE06 single points on r²SCAN's structures, in the DFT code (337 atoms): 1,474 s on 32 vCPUs (AMD EPYC 9755).", "PBEsol search for the perfect crystal's volume, in the DFT code (2 atoms): 3 s on 8 vCPUs (AMD EPYC).", "PBEsol single points on r²SCAN's structures, in the DFT code, 2 runs (337 atoms): 189 to 326 s each on 16 vCPUs (Intel Xeon, Intel Xeon Platinum 8488C)."]}